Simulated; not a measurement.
{"material": "Fm-3m Co₂FeAl(100) on Cmce Ba₅Sb₄(100)", "family": "metals on semiconductors and insulators", "design": {"substrate": "Ba5Sb4", "film": "Co2FeAl", "fit": 1}, "method": "One abrupt interface between two stoichiometric slabs in vacuum, at 0 K, with the film strained to the substrate. Indices are on the axes of each space group's standard setting. Each crystal was relaxed beforehand in r²SCAN+rVV10 in VASP. The learned potential PET-MAD ranked its faces and endings, and with D3 chose the arrangement, and but for magnetic metals and some other magnets set the film's thinning and inner displacements and each slab's far face, which DFT holds as they are. r²SCAN+rVV10 in our DFT code (PAW, 480 eV, dipole correction) relaxed up to 6 Å on each side of the interface, and the same atoms of each slab alone, for up to three pairs of endings. The values are those of the pair with the highest work of separation less the cost of its two cuts, which is the potential's less what the bare slabs gain in DFT. Band edges are those of the unstrained bulk crystals in HSE06, plus any spin–orbit shift from r²SCAN in VASP, lined up by the atoms' potentials in each slab's middle, and followed to the interface along any field there.", "check_against_measurements": {"summary": "The barriers were compared with published measurements on 249 pairs, whatever face was measured and with a pair's two barriers related by its measured gap, and were 0.45 eV off for electrons and 0.53 for holes (root mean square), with the largest misses on wide gaps. Their differences between two substrates under one metal beat predicting none, though for electrons only narrowly without the gaps of over 5 eV, but those between two metals on one substrate didn't: they were 0.44 eV off against 0.38, though 70% of those measured at 0.2 eV or more had the right sign. The works were compared with those of 62 pairs, mostly from liquid drops on ceramics or glass and then raised by 28% (the median by which the solid metals' calculated surface energies exceed their liquids' measured surface tensions), and were 0.76 J/m² too high on average, most of all on nitrides, SiC and diamond, and their differences were worse than predicting none (1.04 against 0.54 J/m²). The dipole is unchecked. Where two metals' barriers were calculated to differ by 0.65 eV or more, the measured difference was typically a third of that, so a ranking of metals is the calculation's, and may not hold in real contacts. The 25 electron barriers that were calculated at 0.6 eV or less, with 1.5 eV or more for holes, were 0.5 eV too low on average. About a fifth of the library was added after this comparison: most of its magnets, ordered alloys and semimetals, every crystal of over 24 atoms, and those with Pr, Nd or a noble gas. Eleven electron barriers with those metals, seven of them Cr's, were then 0.77 eV off, or 0.43 without Cr on BN, which was 2.2 eV too low. Three more were stopped unfinished.", "properties": {"electron barrier": {"bar": "missed, with an error in a change of substrate of 0.63 eV, against a bar of 0.40 and 1.31 for predicting no change", "least_change_taken_as_resolved": "0.65 eV"}, "hole barrier": {"bar": "missed, with an error in a change of substrate of 0.80 eV, against a bar of 0.40 and 1.71 for predicting no change", "least_change_taken_as_resolved": "0.8 eV"}}, "failed": {"a barrier's change between two metals on one substrate": "an error of 0.44 eV, against a bar of 0.40 and 0.38 for predicting no change", "work of separation": "an error in a change of 1.04 J/m², against a bar of 0.45 and 0.54 for predicting no change"}}, "known_limit": "Against measurements of liquid metals on crystals with a gap, this method's works of separation did worse than predicting no change. They are those of ideal, clean faces, and can be many times the measured ones, above all on diamond, SiC and nitrides. Our DFT code often warns that a k-mesh, which is shifted off Γ, lacks the crystal's symmetry. For 107 bulk crystals with that warning, the HSE06 gaps were within 0.1 eV of VASP's. Its effect on the slabs is untested.", "warnings": ["Nothing tests how far the two crystals would react in time, or whether this interface could be grown. Other faces, endings or oxygen contents can give very different values."], "substrate": {"formula": "Ba5Sb4", "space_group": "Cmce", "lattice_lengths_A": [17.812, 9.064, 9.107], "face": "(100)", "cells_in_the_ending": 1, "outer_planes_before_relaxing": "Sb₂, Ba₄ at 0.9 Å", "on_the_relaxed_bare_face": "each element's outermost atom lies at a depth of 0.0 Å for Sb and 0.8 Å for Ba", "hse06_gap_eV": 0.71, "r2scan_rvv10_gap_without_spin_orbit_coupling_eV": 0.46, "spin_orbit_coupling_included": true, "bare_ionisation_energy_eV": 4.5, "bare_electron_affinity_eV": 3.79}, "film": {"formula": "Co2FeAl", "space_group": "Fm-3m", "lattice_lengths_A": [5.644, 5.644, 5.644], "face": "(100)", "cells_in_the_ending": 1, "outer_planes_before_relaxing": "Co₂, FeAl at 1.4 Å, Co₂ at 2.8 Å", "on_the_relaxed_bare_face": "each element's outermost atom lies at a depth of 0.0 Å for Co, 1.5 Å for Al and 1.5 Å for Fe", "note": "The lattice lengths are the unstrained crystal's, and the bare levels the strained film's.", "bare_work_function_eV": 4.25}, "fit": "5 cells of Co₂FeAl(100) on 1 of Ba₅Sb₄(100), with [031] along [010], in 82.5 Å² and 154 atoms; the film is strained by +2.1% and +1.6% in the plane and −2.0% along its normal", "values": {"electron_barrier_eV": 0.2, "hole_barrier_eV": 0.51, "work_of_separation_J_per_m2": 2.07, "shortest_distance_across_A": 2.59, "interface_dipole_eV": 0.26}, "standard_errors": {}, "definitions": {"electron_barrier_eV": "The substrate's conduction edge less the Fermi level.", "hole_barrier_eV": "The Fermi level less the substrate's valence edge.", "work_of_separation_J_per_m2": "The energy to part the interface into two relaxed slabs, with the film still strained.", "shortest_distance_across_A": "The shortest distance between an atom of the substrate and one of the film.", "interface_dipole_eV": "How far joining raises the film's levels against the substrate's, from where a common vacuum level puts them."}, "search": ["the learned potential PET-MAD, with D3's dispersion, relaxed 32 placings of 2 pairs of endings, and has a work of separation of 2.27 J/m² for this one", "Ba₅Sb₄ ends, before relaxing and in one cell of its face, in Sb₂, Ba₄ at 0.9 Å", "Co₂FeAl ends, before relaxing and in one cell of its face, in Co₂, FeAl at 1.4 Å, Co₂ at 2.8 Å", "the potential has no spin, and was given Ni in place of Co and Cr in place of Fe", "in the search, ferromagnetic Co₂FeAl kept its bulk's structure throughout"], "other_endings": ["in the same DFT with Co₂FeAl ending in FeAl, Co₂ at 1.4 Å, FeAl at 2.8 Å, which ranks 0.63 J/m² behind: electron barrier 0.25 eV, hole barrier 0.47 eV, dipole −0.11 eV and work of separation 1.42 J/m², with a bare work function of 3.92 eV for Co₂FeAl and Al–Sb nearest across (its joined cell's furthest atom, of Sb, moved 0.21 Å)"], "bonding": "shortest distance across 2.59 Å (Co–Sb, the film's atom first); contacts within 1.17 times their covalent radii and 0.7 Å of both atoms' shortest: Co–Sb 9.7 per nm² at 2.59–2.70 Å, Fe–Sb 1.2 per nm² at 2.84 Å, Co–Ba 10.9 per nm² at 3.08–3.43 Å", "structure": {"cell_A": [[9.064, 0.0, 0.0], [0.0, 9.107, 0.0], [0.0, 0.0, 53.76]], "symbols": "Sb Sb Ba Ba Ba Ba Ba Ba Sb Sb Sb Sb Ba Ba Ba Ba Sb Sb Sb Sb Ba Ba Ba Ba Ba Ba Sb Sb Sb Sb Ba Ba Ba Ba Sb Sb Sb Sb Ba Ba Ba Ba Ba Ba Sb Sb Sb Sb Ba Ba Ba Ba Sb Sb Fe Al Co Co Fe Al Co Co Fe Al Co Co Fe Al Co Co Fe Al Co Co Fe Al Co Co Fe Al Co Co Fe Al Co Co Fe Al Co Co Fe Al Co Co Fe Al Co Co Fe Al Co Co Fe Al Co Co Fe Al Co Co Fe Al Co Co Fe Al Co Co Fe Al Co Co Fe Al Co Co Fe Al Co Co Fe Al Co Co Fe Al Co Co Fe Al Co Co Fe Al Co Co Fe Al Co Co Fe Al Co Co", "substrate_atoms": 54, "positions_from_the_learned_potential_A": [[4.53, 4.55, 7.45], [9.06, 9.11, 7.45], [2.86, 1.69, 8.34], [7.39, 2.87, 8.34], [6.2, 7.42, 8.34], [1.68, 6.25, 8.34], [4.53, 4.55, 10.94], [9.06, 9.11, 10.94], [5.55, 1.02, 10.84], [3.52, 8.08, 10.85], [8.05, 5.58, 10.84], [1.02, 3.53, 10.84], [6.07, 7.6, 13.48], [1.54, 6.06, 13.48], [2.99, 1.51, 13.48], [7.52, 3.04, 13.48], [4.53, 4.55, 14.42], [9.06, 0.0, 14.42], [0.0, 4.55, 16.25], [4.53, 0.0, 16.25], [7.52, 1.51, 17.18], [2.99, 3.04, 17.18], [1.54, 7.6, 17.18], [6.07, 6.06, 17.18], [0.0, 4.55, 19.79], [4.53, 0.0, 19.79], [1.02, 1.03, 19.79], [8.04, 8.08, 19.79], [3.51, 5.58, 19.79], [5.56, 3.52, 19.79], [1.54, 7.6, 22.39], [6.07, 6.06, 22.39], [7.52, 1.51, 22.39], [2.99, 3.04, 22.39], [9.06, 4.55, 23.32], [4.53, 0.0, 23.32], [4.53, 4.55, 25.15], [0.0, 0.0, 25.15], [2.99, 1.51, 26.09], [7.52, 3.04, 26.09], [6.07, 7.6, 26.09], [1.54, 6.06, 26.09], [4.53, 4.55, 28.58], [9.06, 0.0, 28.59], [5.58, 1.03, 28.7], [3.48, 8.08, 28.7], [8.05, 5.61, 28.7], [1.02, 3.5, 28.7], [5.95, 7.55, 31.27], [1.54, 5.99, 31.27], [3.11, 1.55, 31.28], [7.52, 3.13, 31.27], [4.52, 4.55, 32.24], [9.05, 0.01, 32.22], [0.9, 2.74, 46.31], [1.8, 5.47, 46.31], [2.71, 3.65, 44.93], [9.06, 4.56, 44.93], [1.8, 5.47, 43.55], [0.9, 2.74, 43.55], [9.06, 4.56, 42.17], [2.71, 3.65, 42.17], [0.9, 2.74, 40.78], [1.8, 5.47, 40.78], [2.71, 3.65, 39.4], [9.06, 4.56, 39.4], [1.8, 5.47, 38.02], [0.9, 2.74, 38.02], [9.06, 4.56, 36.63], [2.71, 3.65, 36.63], [0.9, 2.74, 35.25], [1.8, 5.47, 35.25], [2.71, 3.65, 33.87], [9.06, 4.56, 33.87], [2.71, 8.2, 46.31], [3.62, 1.82, 46.31], [4.52, 0.0, 44.93], [1.8, 0.91, 44.93], [3.62, 1.82, 43.55], [2.71, 8.2, 43.55], [1.8, 0.91, 42.17], [4.52, 0.0, 42.17], [2.71, 8.2, 40.78], [3.62, 1.82, 40.78], [4.52, 0.0, 39.4], [1.8, 0.91, 39.4], [3.62, 1.82, 38.02], [2.71, 8.2, 38.02], [1.8, 0.91, 36.63], [4.52, 0.0, 36.63], [2.71, 8.2, 35.25], [3.62, 1.82, 35.25], [4.52, 0.0, 33.87], [1.8, 0.91, 33.87], [6.34, 0.91, 46.31], [7.24, 3.65, 46.31], [8.15, 1.82, 44.93], [5.43, 2.74, 44.93], [7.24, 3.65, 43.55], [6.34, 0.91, 43.55], [5.43, 2.74, 42.17], [8.15, 1.82, 42.17], [6.34, 0.91, 40.78], [7.24, 3.65, 40.78], [8.15, 1.82, 39.4], [5.43, 2.74, 39.4], [7.24, 3.65, 38.02], [6.34, 0.91, 38.02], [5.43, 2.74, 36.63], [8.15, 1.82, 36.63], [6.34, 0.91, 35.25], [7.24, 3.65, 35.25], [8.15, 1.82, 33.87], [5.43, 2.74, 33.87], [8.15, 6.38, 46.31], [9.06, 0.0, 46.31], [0.9, 7.29, 44.93], [7.24, 8.2, 44.93], [9.06, 0.0, 43.55], [8.15, 6.38, 43.55], [7.24, 8.2, 42.17], [0.9, 7.29, 42.17], [8.15, 6.38, 40.78], [9.06, 0.0, 40.78], [0.9, 7.29, 39.4], [7.24, 8.2, 39.4], [9.06, 0.0, 38.02], [8.15, 6.38, 38.02], [7.24, 8.2, 36.63], [0.9, 7.29, 36.63], [8.15, 6.38, 35.25], [9.06, 0.0, 35.25], [0.9, 7.29, 33.87], [7.24, 8.2, 33.87], [4.52, 4.56, 46.31], [5.43, 7.29, 46.31], [6.34, 5.47, 44.93], [3.62, 6.38, 44.93], [5.43, 7.29, 43.55], [4.52, 4.56, 43.55], [3.62, 6.38, 42.17], [6.34, 5.47, 42.17], [4.52, 4.56, 40.78], [5.43, 7.29, 40.78], [6.34, 5.47, 39.4], [3.62, 6.38, 39.4], [5.43, 7.29, 38.02], [4.52, 4.56, 38.02], [3.62, 6.38, 36.63], [6.34, 5.47, 36.63], [4.52, 4.56, 35.25], [5.43, 7.29, 35.25], [6.34, 5.47, 33.87], [3.62, 6.38, 33.87]], "relaxed_positions_A": [[4.53, 4.55, 7.45], [9.06, 9.11, 7.45], [2.86, 1.69, 8.34], [7.39, 2.87, 8.34], [6.2, 7.42, 8.34], [1.68, 6.25, 8.34], [4.53, 4.55, 10.94], [9.06, 9.11, 10.94], [5.55, 1.02, 10.84], [3.52, 8.08, 10.85], [8.05, 5.58, 10.84], [1.02, 3.53, 10.84], [6.07, 7.6, 13.48], [1.54, 6.06, 13.48], [2.99, 1.51, 13.48], [7.52, 3.04, 13.48], [4.53, 4.55, 14.42], [9.06, 0.0, 14.42], [0.0, 4.55, 16.25], [4.53, 0.0, 16.25], [7.52, 1.51, 17.18], [2.99, 3.04, 17.18], [1.54, 7.6, 17.18], [6.07, 6.06, 17.18], [0.0, 4.55, 19.79], [4.53, 0.0, 19.79], [1.02, 1.03, 19.79], [8.04, 8.08, 19.79], [3.51, 5.58, 19.79], [5.56, 3.52, 19.79], [1.54, 7.6, 22.39], [6.07, 6.06, 22.39], [7.52, 1.51, 22.39], [2.99, 3.04, 22.39], [9.06, 4.55, 23.32], [4.53, 0.0, 23.32], [4.53, 4.55, 25.15], [0.0, 0.0, 25.15], [2.99, 1.51, 26.09], [7.52, 3.04, 26.09], [6.07, 7.6, 26.09], [1.54, 6.06, 26.09], [4.55, 4.51, 28.61], [9.09, 0.03, 28.59], [5.6, 1.04, 28.68], [3.52, 8.06, 28.66], [8.06, 5.58, 28.68], [1.06, 3.51, 28.69], [6.1, 7.48, 31.15], [1.66, 6.13, 31.18], [3.18, 1.45, 31.36], [7.63, 3.13, 31.36], [4.52, 4.55, 32.37], [9.09, -0.03, 32.08], [0.85, 2.75, 46.38], [1.76, 5.48, 46.38], [2.66, 3.66, 44.99], [9.01, 4.57, 44.99], [1.76, 5.48, 43.61], [0.85, 2.75, 43.61], [9.01, 4.57, 42.23], [2.66, 3.66, 42.23], [0.85, 2.75, 40.84], [1.76, 5.48, 40.84], [2.66, 3.66, 39.46], [9.01, 4.57, 39.46], [1.77, 5.47, 38.07], [0.86, 2.76, 38.07], [9.02, 4.58, 36.68], [2.67, 3.66, 36.64], [0.8, 2.78, 35.29], [1.86, 5.56, 35.29], [2.47, 3.66, 33.87], [9.14, 4.85, 33.91], [2.66, 8.21, 46.38], [3.57, 1.84, 46.38], [4.48, 0.02, 44.99], [1.76, 0.93, 44.99], [3.57, 1.84, 43.61], [2.66, 8.21, 43.61], [1.76, 0.93, 42.23], [4.48, 0.02, 42.23], [2.66, 8.21, 40.84], [3.57, 1.84, 40.84], [4.48, 0.02, 39.46], [1.76, 0.93, 39.46], [3.57, 1.84, 38.06], [2.67, 8.21, 38.07], [1.78, 0.94, 36.68], [4.45, 0.0, 36.66], [2.63, 8.24, 35.21], [3.54, 1.81, 35.2], [4.73, -0.21, 33.88], [1.5, 1.02, 33.94], [6.29, 0.93, 46.38], [7.2, 3.66, 46.38], [8.1, 1.84, 44.99], [5.38, 2.75, 44.99], [7.2, 3.66, 43.61], [6.29, 0.93, 43.61], [5.38, 2.75, 42.23], [8.1, 1.84, 42.23], [6.29, 0.93, 40.84], [7.2, 3.66, 40.84], [8.1, 1.84, 39.46], [5.38, 2.75, 39.46], [7.19, 3.65, 38.07], [6.27, 0.94, 38.08], [5.36, 2.76, 36.66], [8.09, 1.85, 36.7], [6.24, 0.94, 35.38], [7.23, 3.62, 35.24], [8.0, 1.51, 33.96], [5.45, 2.62, 33.9], [8.1, 6.39, 46.38], [9.01, 0.02, 46.38], [0.85, 7.3, 44.99], [7.2, 8.21, 44.99], [9.01, 0.02, 43.61], [8.1, 6.39, 43.61], [7.2, 8.21, 42.23], [0.85, 7.3, 42.23], [8.1, 6.39, 40.84], [9.01, 0.02, 40.84], [0.85, 7.3, 39.46], [7.2, 8.21, 39.46], [9.02, 0.02, 38.1], [8.1, 6.38, 38.09], [7.18, 8.22, 36.73], [0.87, 7.28, 36.71], [8.06, 6.4, 35.37], [9.03, -0.02, 35.47], [0.6, 7.26, 33.94], [7.28, 8.32, 33.93], [4.48, 4.57, 46.38], [5.38, 7.3, 46.38], [6.29, 5.48, 44.99], [3.57, 6.39, 44.99], [5.38, 7.3, 43.61], [4.48, 4.57, 43.61], [3.57, 6.39, 42.23], [6.29, 5.48, 42.23], [4.48, 4.57, 40.84], [5.38, 7.3, 40.84], [6.29, 5.48, 39.46], [3.57, 6.39, 39.46], [5.38, 7.3, 38.08], [4.46, 4.57, 38.06], [3.59, 6.4, 36.68], [6.29, 5.43, 36.7], [4.48, 4.56, 35.22], [5.45, 7.22, 35.36], [6.45, 5.49, 33.9], [3.67, 6.61, 33.85]], "largest_force_eV_per_A": 0.028}, "run_times": ["structure search with the learned potential PET-MAD and D3 (154 atoms): 119 s on 16 vCPUs (Intel Xeon).", "r²SCAN+rVV10 potentials and edges of a bulk crystal in our DFT code (18 atoms): 13 s on 16 vCPUs (AMD EPYC).", "HSE06 band edges of a bulk crystal in our DFT code (18 atoms): 25 s on 16 vCPUs (AMD EPYC).", "r²SCAN+rVV10 relaxation of a slab in our DFT code, 9 runs (54 to 154 atoms): 44 to 6,086 s each on 16 vCPUs (AMD EPYC, Intel Xeon).", "r²SCAN+rVV10 single point of a slab in our DFT code, 2 runs (154 atoms): 920 to 1,519 s each on 60 vCPUs (Intel Xeon).", "r²SCAN+rVV10 single point of a slab in our DFT code, 3 runs (54 to 100 atoms): 110 to 443 s each on 16 vCPUs (AMD EPYC, Intel Xeon)."]}